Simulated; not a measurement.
{"material": "Fm-3m Co(110) on Imma SiB₃(010)", "family": "metals on semiconductors and insulators", "design": {"substrate": "SiB3", "film": "Co Fm-3m", "fit": 1}, "method": "One abrupt interface between two stoichiometric slabs in vacuum, at 0 K, with the film strained to the substrate. Indices are on the axes of each space group's standard setting. Each crystal was relaxed beforehand in r²SCAN+rVV10 in VASP. The learned potential PET-MAD ranked its faces and endings, and with D3 chose the arrangement, and but for magnetic metals and some other magnets set the film's thinning and inner displacements and each slab's far face, which DFT holds as they are. r²SCAN+rVV10 in our DFT code (PAW, 480 eV, dipole correction) relaxed up to 6 Å on each side of the interface, and the same atoms of each slab alone, for up to three pairs of endings. The values are those of the pair with the highest work of separation less the cost of its two cuts, which is the potential's less what the bare slabs gain in DFT. Band edges are those of the unstrained bulk crystals in HSE06, plus any spin–orbit shift from r²SCAN in VASP, lined up by the atoms' potentials in each slab's middle, and followed to the interface along any field there.", "check_against_measurements": {"summary": "The barriers were compared with published measurements on 249 pairs, whatever face was measured and with a pair's two barriers related by its measured gap, and were 0.45 eV off for electrons and 0.53 for holes (root mean square), with the largest misses on wide gaps. Their differences between two substrates under one metal beat predicting none, though for electrons only narrowly without the gaps of over 5 eV, but those between two metals on one substrate didn't: they were 0.44 eV off against 0.38, though 70% of those measured at 0.2 eV or more had the right sign. The works were compared with those of 62 pairs, mostly from liquid drops on ceramics or glass and then raised by 28% (the median by which the solid metals' calculated surface energies exceed their liquids' measured surface tensions), and were 0.76 J/m² too high on average, most of all on nitrides, SiC and diamond, and their differences were worse than predicting none (1.04 against 0.54 J/m²). The dipole is unchecked. Where two metals' barriers were calculated to differ by 0.65 eV or more, the measured difference was typically a third of that, so a ranking of metals is the calculation's, and may not hold in real contacts. The 25 electron barriers that were calculated at 0.6 eV or less, with 1.5 eV or more for holes, were 0.5 eV too low on average. About a fifth of the library was added after this comparison: most of its magnets, ordered alloys and semimetals, every crystal of over 24 atoms, and those with Pr, Nd or a noble gas. Eleven electron barriers with those metals, seven of them Cr's, were then 0.77 eV off, or 0.43 without Cr on BN, which was 2.2 eV too low. Three more were stopped unfinished.", "properties": {"electron barrier": {"bar": "missed, with an error in a change of substrate of 0.63 eV, against a bar of 0.40 and 1.31 for predicting no change", "least_change_taken_as_resolved": "0.65 eV"}, "hole barrier": {"bar": "missed, with an error in a change of substrate of 0.80 eV, against a bar of 0.40 and 1.71 for predicting no change", "least_change_taken_as_resolved": "0.8 eV"}}, "failed": {"a barrier's change between two metals on one substrate": "an error of 0.44 eV, against a bar of 0.40 and 0.38 for predicting no change", "work of separation": "an error in a change of 1.04 J/m², against a bar of 0.45 and 0.54 for predicting no change"}}, "known_limit": "Against measurements of liquid metals on crystals with a gap, this method's works of separation did worse than predicting no change. They are those of ideal, clean faces, and can be many times the measured ones, above all on diamond, SiC and nitrides. Our DFT code often warns that a k-mesh, which is shifted off Γ, lacks the crystal's symmetry. For 107 bulk crystals with that warning, the HSE06 gaps were within 0.1 eV of VASP's. Its effect on the slabs is untested.", "warnings": ["Only those faces of SiB₃ that have small cells were tried, so it may have one of lower energy.", "Nothing tests how far the two crystals would react in time, or whether this interface could be grown. Other faces, endings or oxygen contents can give very different values."], "caution": "Some of these results are doubtful; see the notes after them.", "substrate": {"formula": "SiB3", "space_group": "Imma", "lattice_lengths_A": [8.352, 12.542, 6.2], "face": "(010)", "cells_in_the_ending": 1, "outer_planes_before_relaxing": "Si₂, Si₂ at 1.2 Å, B₄ at 1.7 Å, B₄ at 2.2 Å (the cut goes through a plane of Si₄, and leaves it partly filled, with Si₂)", "on_the_relaxed_bare_face": "each element's outermost atom lies at a depth of 0.0 Å for Si and 1.0 Å for B", "hse06_gap_eV": 2.19, "r2scan_rvv10_gap_without_spin_orbit_coupling_eV": 1.53, "spin_orbit_coupling_included": false, "bare_ionisation_energy_eV": 6.11, "bare_electron_affinity_eV": 3.92}, "film": {"formula": "Co", "space_group": "Fm-3m", "lattice_lengths_A": [3.502, 3.502, 3.502], "face": "(110)", "cells_in_the_ending": 1, "outer_planes_before_relaxing": "Co, Co at 1.2 Å, Co at 2.5 Å", "note": "The lattice lengths are the unstrained crystal's, and the bare levels the strained film's.", "bare_work_function_eV": 4.58}, "fit": "6 cells of Co(110) on 1 of SiB₃(010), with [1-1-1] along [001], in 51.8 Å² and 188 atoms; the film is strained by +2.2% and −2.6% in the plane and +0.2% along its normal", "values": {"electron_barrier_eV": 0.49, "hole_barrier_eV": 1.69, "work_of_separation_J_per_m2": 3.77, "shortest_distance_across_A": 2.08, "interface_dipole_eV": 0.16}, "standard_errors": {}, "definitions": {"electron_barrier_eV": "The substrate's conduction edge less the Fermi level.", "hole_barrier_eV": "The Fermi level less the substrate's valence edge.", "work_of_separation_J_per_m2": "The energy to part the interface into two relaxed slabs, with the film still strained.", "shortest_distance_across_A": "The shortest distance between an atom of the substrate and one of the film.", "interface_dipole_eV": "How far joining raises the film's levels against the substrate's, from where a common vacuum level puts them."}, "search": ["the learned potential PET-MAD, with D3's dispersion, relaxed 32 placings, and has a work of separation of 5.18 J/m² for this one", "SiB₃ ends, before relaxing and in one cell of its face, in Si₂, Si₂ at 1.2 Å, B₄ at 1.7 Å, B₄ at 2.2 Å (the cut goes through a plane of Si₄, and leaves it partly filled, with Si₂)", "the potential has no spin, and was given Ni in place of Co", "in the search, ferromagnetic Co kept its bulk's structure throughout"], "other_endings": [], "bonding": "shortest distance across 2.08 Å (Co–B, the film's atom first); contacts within 1.17 times their covalent radii and 0.7 Å of both atoms' shortest: Co–B 11.6 per nm² at 2.08–2.40 Å, Co–Si 38.6 per nm² at 2.20–2.75 Å", "structure": {"cell_A": [[6.2, 0.0, 0.0], [0.0, 8.352, 0.0], [0.0, 0.0, 50.4]], "symbols": "Si Si Si Si B B B B B B B B B B B B B B B B B B B B B B B B Si Si Si Si Si Si Si Si B B B B B B B B B B B B B B B B B B B B B B B B Si Si Si Si Si Si Si Si B B B B B B B B B B B B B B B B B B B B B B B B Si Si Si Si Si Si Si Si B B B B B B B B B B B B B B B B B B B B B B B B Si Si Si Si Co Co Co Co Co Co Co Co Co Co Co Co Co Co Co Co Co Co Co Co Co Co Co Co Co Co Co Co Co Co Co Co Co Co Co Co Co Co Co Co Co Co Co Co Co Co Co Co Co Co Co Co Co Co Co Co Co Co Co Co", "substrate_atoms": 128, "positions_from_the_learned_potential_A": [[3.73, 2.21, 7.36], [6.02, 2.19, 6.96], [3.08, 4.14, 8.31], [6.2, 0.41, 8.35], [6.16, 3.22, 8.84], [3.13, 7.54, 8.98], [6.15, 4.95, 9.01], [3.14, 0.93, 8.85], [1.4, 4.17, 9.32], [1.7, 0.03, 9.32], [4.74, 4.17, 9.42], [4.54, 8.35, 9.42], [0.97, 2.71, 10.26], [2.12, 6.89, 10.22], [0.94, 5.65, 10.23], [2.14, 1.47, 10.27], [5.24, 5.65, 10.3], [4.07, 1.46, 10.33], [5.23, 2.71, 10.34], [4.06, 6.88, 10.29], [1.43, 4.19, 11.14], [1.66, 8.35, 11.13], [4.81, 4.18, 11.23], [4.48, 8.33, 11.22], [0.03, 5.11, 11.69], [3.07, 0.9, 11.69], [0.03, 3.27, 11.69], [3.06, 7.42, 11.68], [3.11, 4.18, 12.22], [6.18, 8.35, 12.22], [0.39, 6.11, 13.4], [2.71, 6.42, 13.4], [0.39, 2.24, 13.4], [2.71, 1.94, 13.4], [6.18, 0.0, 14.6], [3.12, 4.18, 14.6], [3.08, 7.43, 15.12], [0.02, 3.25, 15.12], [3.08, 0.93, 15.12], [0.02, 5.1, 15.12], [4.49, 0.0, 15.6], [4.81, 4.18, 15.6], [1.68, 0.0, 15.67], [1.42, 4.18, 15.67], [4.06, 6.89, 16.52], [5.24, 2.71, 16.52], [4.06, 1.46, 16.52], [5.24, 5.64, 16.52], [2.14, 1.46, 16.56], [0.96, 5.64, 16.56], [2.14, 6.89, 16.56], [0.96, 2.71, 16.56], [4.52, 0.0, 17.41], [4.78, 4.18, 17.41], [1.71, 0.0, 17.47], [1.39, 4.18, 17.47], [3.12, 0.93, 17.95], [6.18, 5.1, 17.95], [3.12, 7.43, 17.95], [6.18, 3.25, 17.95], [0.02, 0.0, 18.48], [3.08, 4.18, 18.48], [3.49, 1.94, 19.67], [5.81, 2.24, 19.67], [3.49, 6.42, 19.67], [5.81, 6.11, 19.67], [3.08, 4.18, 20.87], [0.02, 0.0, 20.87], [6.18, 3.25, 21.4], [3.12, 7.43, 21.4], [6.18, 5.1, 21.4], [3.12, 0.93, 21.4], [1.39, 4.18, 21.88], [1.71, 0.0, 21.88], [4.78, 4.18, 21.94], [4.52, 0.0, 21.94], [0.96, 2.71, 22.79], [2.14, 6.89, 22.79], [0.96, 5.64, 22.79], [2.14, 1.46, 22.79], [5.24, 5.64, 22.83], [4.06, 1.46, 22.83], [5.24, 2.71, 22.83], [4.06, 6.89, 22.83], [1.42, 4.18, 23.68], [1.68, 0.0, 23.68], [4.81, 4.18, 23.74], [4.49, 0.0, 23.74], [0.02, 5.1, 24.22], [3.08, 0.93, 24.22], [0.02, 3.25, 24.22], [3.08, 7.43, 24.22], [3.12, 4.18, 24.75], [6.18, 0.0, 24.75], [0.39, 6.11, 25.94], [2.71, 6.42, 25.94], [0.39, 2.24, 25.94], [2.71, 1.94, 25.94], [6.16, 0.01, 27.16], [3.12, 4.17, 27.11], [3.02, 7.46, 27.67], [0.05, 3.26, 27.65], [3.1, 0.92, 27.68], [6.19, 5.08, 27.62], [4.47, 8.31, 28.17], [4.81, 4.11, 28.09], [1.64, 0.07, 28.26], [1.44, 4.23, 28.18], [3.96, 6.85, 29.04], [5.29, 2.66, 29.04], [4.12, 1.43, 29.08], [5.13, 5.58, 28.98], [2.22, 1.51, 29.11], [0.9, 5.68, 29.05], [2.06, 6.95, 29.11], [1.03, 2.75, 29.06], [4.5, 8.29, 29.97], [4.74, 4.08, 29.88], [1.74, 0.08, 30.06], [1.4, 4.22, 29.96], [3.22, 0.98, 30.58], [6.03, 5.07, 30.37], [3.05, 7.42, 30.54], [0.02, 3.23, 30.45], [1.01, 1.51, 31.35], [3.21, 4.11, 31.17], [5.25, 7.05, 31.35], [1.36, 5.78, 31.39], [1.11, 5.65, 43.44], [5.24, 4.95, 42.2], [1.11, 5.65, 40.96], [5.24, 4.95, 39.72], [1.11, 5.65, 38.48], [5.24, 4.95, 37.24], [1.11, 5.65, 36.0], [5.24, 4.95, 34.75], [1.11, 5.65, 33.51], [5.24, 4.95, 32.27], [1.11, 1.47, 43.44], [5.24, 0.77, 42.2], [1.11, 1.47, 40.96], [5.24, 0.77, 39.72], [1.11, 1.47, 38.48], [5.24, 0.77, 37.24], [1.11, 1.47, 36.0], [5.24, 0.77, 34.75], [1.11, 1.47, 33.51], [5.24, 0.77, 32.27], [3.17, 4.25, 43.44], [1.11, 3.56, 42.2], [3.17, 4.25, 40.96], [1.11, 3.56, 39.72], [3.17, 4.25, 38.48], [1.11, 3.56, 37.24], [3.17, 4.25, 36.0], [1.11, 3.56, 34.75], [3.17, 4.25, 33.51], [1.11, 3.56, 32.27], [3.17, 0.08, 43.44], [1.11, 7.73, 42.2], [3.17, 0.08, 40.96], [1.11, 7.73, 39.72], [3.17, 0.08, 38.48], [1.11, 7.73, 37.24], [3.17, 0.08, 36.0], [1.11, 7.73, 34.75], [3.17, 0.08, 33.51], [1.11, 7.73, 32.27], [5.24, 2.86, 43.44], [3.17, 2.17, 42.2], [5.24, 2.86, 40.96], [3.17, 2.17, 39.72], [5.24, 2.86, 38.48], [3.17, 2.17, 37.24], [5.24, 2.86, 36.0], [3.17, 2.17, 34.75], [5.24, 2.86, 33.51], [3.17, 2.17, 32.27], [5.24, 7.04, 43.44], [3.17, 6.34, 42.2], [5.24, 7.04, 40.96], [3.17, 6.34, 39.72], [5.24, 7.04, 38.48], [3.17, 6.34, 37.24], [5.24, 7.04, 36.0], [3.17, 6.34, 34.75], [5.24, 7.04, 33.51], [3.17, 6.34, 32.27]], "relaxed_positions_A": [[3.73, 2.21, 7.36], [6.02, 2.19, 6.96], [3.08, 4.14, 8.31], [6.2, 0.41, 8.35], [6.16, 3.22, 8.84], [3.13, 7.54, 8.98], [6.15, 4.95, 9.01], [3.14, 0.93, 8.85], [1.4, 4.17, 9.32], [1.7, 0.03, 9.32], [4.74, 4.17, 9.42], [4.54, 8.35, 9.42], [0.97, 2.71, 10.26], [2.12, 6.89, 10.22], [0.94, 5.65, 10.23], [2.14, 1.47, 10.27], [5.24, 5.65, 10.3], [4.07, 1.46, 10.33], [5.23, 2.71, 10.34], [4.06, 6.88, 10.29], [1.43, 4.19, 11.14], [1.66, 8.35, 11.13], [4.81, 4.18, 11.23], [4.48, 8.33, 11.22], [0.03, 5.11, 11.69], [3.07, 0.9, 11.69], [0.03, 3.27, 11.69], [3.06, 7.42, 11.68], [3.11, 4.18, 12.22], [6.18, 8.35, 12.22], [0.39, 6.11, 13.4], [2.71, 6.42, 13.4], [0.39, 2.24, 13.4], [2.71, 1.94, 13.4], [6.18, 0.0, 14.6], [3.12, 4.18, 14.6], [3.08, 7.43, 15.12], [0.02, 3.25, 15.12], [3.08, 0.93, 15.12], [0.02, 5.1, 15.12], [4.49, 0.0, 15.6], [4.81, 4.18, 15.6], [1.68, 0.0, 15.67], [1.42, 4.18, 15.67], [4.06, 6.89, 16.52], [5.24, 2.71, 16.52], [4.06, 1.46, 16.52], [5.24, 5.64, 16.52], [2.14, 1.46, 16.56], [0.96, 5.64, 16.56], [2.14, 6.89, 16.56], [0.96, 2.71, 16.56], [4.52, 0.0, 17.41], [4.78, 4.18, 17.41], [1.71, 0.0, 17.47], [1.39, 4.18, 17.47], [3.12, 0.93, 17.95], [6.18, 5.1, 17.95], [3.12, 7.43, 17.95], [6.18, 3.25, 17.95], [0.02, 0.0, 18.48], [3.08, 4.18, 18.48], [3.49, 1.94, 19.67], [5.81, 2.24, 19.67], [3.49, 6.42, 19.67], [5.81, 6.11, 19.67], [3.08, 4.18, 20.87], [0.02, 0.0, 20.87], [6.18, 3.25, 21.4], [3.12, 7.43, 21.4], [6.18, 5.1, 21.4], [3.12, 0.93, 21.4], [1.39, 4.18, 21.88], [1.71, 0.0, 21.88], [4.78, 4.18, 21.94], [4.52, 0.0, 21.94], [0.96, 2.71, 22.79], [2.14, 6.89, 22.79], [0.96, 5.64, 22.79], [2.14, 1.46, 22.79], [5.24, 5.64, 22.83], [4.06, 1.46, 22.83], [5.24, 2.71, 22.83], [4.06, 6.89, 22.83], [1.42, 4.18, 23.68], [1.68, 0.0, 23.68], [4.81, 4.18, 23.74], [4.49, 0.0, 23.74], [0.02, 5.1, 24.22], [3.08, 0.93, 24.22], [0.02, 3.25, 24.22], [3.08, 7.43, 24.22], [3.12, 4.18, 24.75], [6.18, 0.0, 24.75], [0.39, 6.11, 25.94], [2.71, 6.42, 25.94], [0.39, 2.24, 25.94], [2.71, 1.94, 25.94], [6.16, 0.0, 27.15], [3.13, 4.17, 27.12], [3.04, 7.43, 27.67], [0.05, 3.24, 27.66], [3.11, 0.93, 27.69], [6.17, 5.09, 27.63], [4.47, 8.28, 28.18], [4.81, 4.1, 28.14], [1.65, 0.06, 28.23], [1.43, 4.24, 28.14], [3.95, 6.82, 29.06], [5.3, 2.66, 29.06], [4.15, 1.4, 29.1], [5.16, 5.58, 29.02], [2.23, 1.5, 29.12], [0.91, 5.68, 29.03], [2.06, 6.93, 29.06], [1.07, 2.75, 29.04], [4.48, 8.23, 30.0], [4.79, 4.09, 29.95], [1.72, 0.07, 30.01], [1.47, 4.23, 29.93], [3.17, 0.92, 30.57], [6.15, 5.05, 30.42], [3.0, 7.41, 30.5], [0.09, 3.25, 30.42], [0.56, 1.7, 31.64], [3.17, 4.01, 31.2], [5.61, 7.28, 31.37], [1.41, 5.83, 31.69], [1.11, 5.67, 43.67], [5.24, 4.97, 42.43], [1.11, 5.67, 41.19], [5.24, 4.97, 39.95], [1.11, 5.67, 38.71], [5.24, 4.96, 37.43], [1.12, 5.66, 36.27], [5.26, 4.98, 34.9], [1.18, 5.74, 33.9], [5.34, 5.14, 32.38], [1.11, 1.49, 43.67], [5.24, 0.8, 42.43], [1.11, 1.49, 41.19], [5.24, 0.8, 39.95], [1.11, 1.49, 38.71], [5.24, 0.8, 37.46], [1.1, 1.51, 36.25], [5.16, 0.81, 35.01], [0.96, 1.46, 33.87], [4.85, 0.78, 32.48], [3.17, 4.28, 43.67], [1.11, 3.58, 42.43], [3.17, 4.28, 41.19], [1.11, 3.58, 39.95], [3.17, 4.28, 38.71], [1.1, 3.58, 37.45], [3.18, 4.27, 36.17], [1.12, 3.59, 34.95], [3.18, 4.26, 33.62], [1.03, 3.68, 32.59], [3.17, 0.1, 43.67], [1.11, 7.76, 42.43], [3.17, 0.1, 41.19], [1.11, 7.76, 39.95], [3.17, 0.1, 38.71], [1.1, 7.76, 37.47], [3.16, 0.1, 36.26], [1.1, 7.77, 35.05], [3.07, 0.05, 33.85], [1.4, 8.06, 32.04], [5.24, 2.88, 43.67], [3.17, 2.19, 42.43], [5.24, 2.88, 41.19], [3.17, 2.19, 39.95], [5.24, 2.88, 38.71], [3.18, 2.2, 37.44], [5.23, 2.9, 36.17], [3.14, 2.19, 34.95], [5.15, 2.86, 33.62], [2.86, 2.01, 32.41], [5.24, 7.06, 43.67], [3.17, 6.36, 42.43], [5.24, 7.06, 41.19], [3.17, 6.36, 39.95], [5.24, 7.06, 38.71], [3.18, 6.36, 37.46], [5.24, 7.05, 36.22], [3.24, 6.35, 34.98], [5.34, 7.14, 33.77], [3.4, 6.48, 32.4]], "largest_force_eV_per_A": 0.121}, "notes_on_the_results": {"warnings": ["Alone, the slab of SiB₃ has states deep in its gap, as a face that isn't fully reconstructed does. Its bare levels, the dipole and the work may therefore be far from a real surface's, and so may the line-up where the crystals hardly bond.", "The joined cell has rearranged, moving an atom of Si in SiB₃ by 2.4 Å, and another search could end elsewhere.", "The crystals have begun to react or mix, and the values include that. These atoms have lost at least half of their shortest bonds to their own crystal, and are bonded to the other: 1 Si of SiB₃ (from B to Co).", "Alone, the slab of SiB₃ has rearranged, moving an atom of Si by 2.5 Å. Its bare levels are that slab's, and the work is measured against it.", "Relaxation hadn't settled in the joined cell (0.12 eV/Å)."]}, "run_times": ["structure search with the learned potential PET-MAD and D3 (188 atoms): 476 s on 16 vCPUs (AMD EPYC).", "r²SCAN+rVV10 potentials and edges of a bulk crystal in our DFT code (32 atoms): 14 s on 16 vCPUs (AMD EPYC).", "HSE06 band edges of a bulk crystal in our DFT code (32 atoms): 16 s on 16 vCPUs (Intel Xeon).", "r²SCAN+rVV10 relaxation of a slab in our DFT code, 5 runs (60 to 188 atoms): 186 to 4,209 s each on 16 vCPUs (AMD EPYC, Intel Xeon).", "r²SCAN+rVV10 single point of a slab in our DFT code (188 atoms): 1,877 s on 60 vCPUs (AMD EPYC).", "r²SCAN+rVV10 single point of a slab in our DFT code, 2 runs (60 to 128 atoms): 176 to 281 s each on 16 vCPUs (Intel Xeon)."]}